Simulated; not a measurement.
{"material": "Fm-3m NaI(100) on I4/mmm SnF₄(001)", "family": "junctions of semiconductors and insulators", "design": {"substrate": "SnF4", "film": "NaI", "fit": 1}, "method": "One abrupt interface between two stoichiometric slabs in vacuum, at 0 K, with the film strained to the substrate. Indices are on the axes of each space group's standard setting. Each crystal was relaxed beforehand in r²SCAN+rVV10 in VASP. The learned potential PET-MAD ranked its faces and endings, and with D3 chose the arrangement, and but for magnetic metals and some other magnets set the film's thinning and inner displacements and each slab's far face, which DFT holds as they are. r²SCAN+rVV10 in our DFT code (PAW, 480 eV, dipole correction) relaxed up to 6 Å on each side of the interface, and the same atoms of each slab alone, for up to three pairs of endings. The values are those of the pair with the highest work of separation less the cost of its two cuts, which is the potential's less what the bare slabs gain in DFT. Band edges are those of the unstrained bulk crystals in HSE06, plus any spin–orbit shift from r²SCAN in VASP, lined up by the atoms' potentials in each slab's middle, and followed to the interface along any field there.", "check_against_measurements": {"summary": "The valence offsets were compared with published measurements on 103 pairs, whatever face was measured, and the conduction offsets on 40, many of them derived from measured gaps. They were 0.91 and 0.93 eV off (root mean square). Half of the valence offsets were within 0.38 eV, but 19 missed by over 1 eV, and the worst by 3.9 eV. Sorted afterwards, those with a face that is said to be made neutral by a partly filled plane, or with a warning of a field, did no better than predicting no change, and those with a gap of over 6 eV were about 1.2 eV off. The work and the dipole are unchecked. About a fifth of the library was added after this comparison: most of its magnets, ordered alloys and semimetals, every crystal of over 24 atoms, and those with Pr, Nd or a noble gas.", "properties": {"valence offset": {"bar": "missed, with a mean error in a change of 0.92 eV, against a bar of 0.35 and 1.76 for predicting no change", "least_change_taken_as_resolved": "0.95 eV"}, "conduction offset": {"bar": "missed, with a mean error in a change of 0.70 eV, against a bar of 0.35 and 1.42 for predicting no change", "least_change_taken_as_resolved": "0.95 eV"}}}, "known_limit": "Our DFT code often warns that a k-mesh, which is shifted off Γ, lacks the crystal's symmetry. For 107 bulk crystals with that warning, the HSE06 gaps were within 0.1 eV of VASP's. Its effect on the slabs is untested.", "warnings": ["Nothing tests how far the two crystals would react in time, or whether this interface could be grown. Other faces, endings or oxygen contents can give very different values."], "caution": "Some of these results are doubtful; see the notes after them.", "substrate": {"formula": "SnF4", "space_group": "I4/mmm", "lattice_lengths_A": [4.065, 4.065, 7.606], "face": "(001)", "cells_in_the_ending": 1, "outer_planes_before_relaxing": "F, SnF₂ at 1.9 Å", "on_the_relaxed_bare_face": "each element's outermost atom lies at a depth of 0.0 Å for F and 1.9 Å for Sn", "hse06_gap_eV": 5.54, "r2scan_rvv10_gap_without_spin_orbit_coupling_eV": 4.07, "spin_orbit_coupling_included": true, "bare_ionisation_energy_eV": 12.5, "bare_electron_affinity_eV": 6.96}, "film": {"formula": "NaI", "space_group": "Fm-3m", "lattice_lengths_A": [6.381, 6.381, 6.381], "face": "(100)", "cells_in_the_ending": 1, "outer_planes_before_relaxing": "NaI, NaI at 3.2 Å", "on_the_relaxed_bare_face": "each element's outermost atom lies at a depth of 0.0 Å for I and 0.2 Å for Na", "note": "The lattice lengths are the unstrained crystal's, and the bare levels the strained film's.", "hse06_gap_eV": 4.47, "r2scan_rvv10_gap_without_spin_orbit_coupling_eV": 4.49, "spin_orbit_coupling_included": true, "bare_ionisation_energy_eV": 6.1, "bare_electron_affinity_eV": 1.63}, "fit": "4 cells of NaI(100) on 5 of SnF₄(001), with [01-1] along [120], in 82.6 Å² and 173 atoms; the film is strained by +0.7% and +0.7% in the plane and −0.1% along its normal", "values": {"valence_offset_eV": 5.42, "conduction_offset_eV": 4.35, "work_of_separation_J_per_m2": 0.16, "shortest_distance_across_A": 2.38, "interface_dipole_eV": -0.98, "alignment": "staggered (type II), with the lower conduction edge in SnF₄ and the higher valence edge in NaI"}, "standard_errors": {"valence_offset_eV": 0.2, "conduction_offset_eV": 0.2, "interface_dipole_eV": 0.2}, "definitions": {"valence_offset_eV": "The film's valence edge less the substrate's.", "conduction_offset_eV": "The film's conduction edge less the substrate's.", "work_of_separation_J_per_m2": "The energy to part the interface into two relaxed slabs, with the film still strained.", "shortest_distance_across_A": "The shortest distance between an atom of the substrate and one of the film.", "interface_dipole_eV": "How far joining raises the film's levels against the substrate's, from where a common vacuum level puts them.", "standard_errors": "Rough allowances for tied endings, a field in a slab, charge in r²SCAN's bands or a semimetal's gap on the k-mesh. They aren't statistical, and leave out the method's own error."}, "search": ["the learned potential PET-MAD, with D3's dispersion, relaxed 32 placings, and has a work of separation of 0.36 J/m² for this one", "SnF₄ ends, before relaxing and in one cell of its face, in F, SnF₂ at 1.9 Å", "NaI ends, before relaxing and in one cell of its face, in NaI, NaI at 3.2 Å"], "other_endings": [], "bonding": "shortest distance across 2.38 Å (Na–F, the film's atom first); contacts within 1.17 times their covalent radii and 0.7 Å of both atoms' shortest: Na–F 6.1 per nm² at 2.38–2.53 Å", "structure": {"cell_A": [[4.065, 8.129, 0.0], [-8.129, 4.065, 0.0], [0.0, 0.0, 51.2]], "symbols": "F Sn F F F F Sn F F F F Sn F F F F Sn F F F F Sn F F F F Sn F F F F Sn F F F F Sn F F F F Sn F F F F Sn F F F F Sn F F F F Sn F F F F Sn F F F F Sn F F F F Sn F F F F Sn F F F F Sn F F F F Sn F F F F Sn F F F F Sn F F F F Sn F F F F Sn F F F F Sn F F F F Sn F F F F Sn F F F Na I Na I Na I Na I Na I Na I Na I Na I Na I Na I Na I Na I Na I Na I Na I Na I Na I Na I Na I Na I Na I Na I Na I Na I", "substrate_atoms": 125, "positions_from_the_learned_potential_A": [[-4.08, 4.07, 6.78], [-4.07, 4.06, 8.65], [-4.07, 6.09, 8.64], [-2.04, 4.06, 8.64], [-0.0, 8.13, 10.55], [-2.03, 6.1, 10.68], [-2.03, 6.1, 12.57], [-2.03, 4.06, 12.57], [-4.06, 6.1, 12.57], [-2.03, 6.1, 14.47], [-4.06, 4.06, 14.47], [-4.06, 4.06, 16.37], [-4.06, 6.1, 16.37], [-2.03, 4.06, 16.37], [-0.0, 8.13, 18.27], [-2.03, 6.1, 18.28], [-2.03, 6.1, 20.18], [-2.03, 4.06, 20.18], [-4.06, 6.1, 20.18], [-2.04, 6.11, 22.09], [-3.96, 4.03, 22.12], [-4.07, 4.05, 23.99], [-4.0, 6.1, 24.15], [-2.06, 4.03, 24.25], [0.05, 7.74, 25.86], [-4.08, 8.13, 6.78], [-4.07, 8.13, 8.65], [-4.07, 10.16, 8.64], [-2.04, 8.13, 8.64], [-4.07, 4.07, 10.55], [-2.03, 10.16, 10.68], [-2.03, 10.16, 12.57], [-2.03, 8.13, 12.57], [-4.06, 10.16, 12.57], [-2.03, 10.16, 14.47], [-4.06, 8.13, 14.47], [-4.06, 8.13, 16.37], [-4.06, 10.16, 16.37], [-2.03, 8.13, 16.37], [-4.06, 4.06, 18.27], [-2.03, 10.16, 18.28], [-2.03, 10.16, 20.18], [-2.03, 8.13, 20.18], [-4.06, 10.16, 20.18], [-2.04, 10.16, 22.09], [-4.06, 8.13, 22.17], [-4.05, 8.14, 24.05], [-4.11, 10.18, 24.15], [-2.01, 8.19, 24.15], [-4.46, 4.05, 25.86], [4.05, 8.13, 6.78], [4.06, 8.13, 8.65], [-0.0, 2.03, 8.64], [-6.1, 4.06, 8.64], [-4.07, 8.13, 10.55], [-6.1, 6.1, 10.68], [-6.1, 6.1, 12.57], [-6.1, 4.06, 12.57], [-0.0, 2.03, 12.57], [-6.1, 6.1, 14.47], [-8.13, 4.06, 14.47], [0.0, 0.0, 16.37], [-0.0, 2.03, 16.37], [-6.1, 4.06, 16.37], [-4.06, 8.13, 18.27], [-6.1, 6.1, 18.28], [-6.1, 6.1, 20.18], [-6.1, 4.06, 20.18], [-0.0, 2.03, 20.18], [-6.09, 6.11, 22.09], [3.97, 8.17, 22.12], [-8.1, 4.09, 23.99], [-0.02, 2.08, 24.24], [-6.09, 4.06, 23.79], [-4.05, 8.14, 25.96], [-0.01, 4.07, 6.78], [-0.0, 4.06, 8.65], [-0.0, 6.09, 8.64], [2.03, 4.06, 8.64], [-0.0, 0.0, 10.55], [2.03, 6.1, 10.68], [2.03, 6.1, 12.57], [2.03, 4.06, 12.57], [-0.0, 6.1, 12.57], [2.03, 6.1, 14.47], [0.0, 4.06, 14.47], [-0.0, 4.06, 16.37], [-0.0, 6.1, 16.37], [2.03, 4.06, 16.37], [4.06, 8.13, 18.27], [2.03, 6.1, 18.28], [2.03, 6.1, 20.18], [2.03, 4.06, 20.18], [-0.0, 6.1, 20.18], [2.04, 6.1, 22.09], [-0.03, 3.97, 22.12], [-0.01, 4.09, 23.99], [0.0, 6.11, 23.8], [-6.1, 8.08, 24.15], [-7.71, 4.11, 25.86], [-0.01, 8.13, 6.78], [-0.0, 8.13, 8.65], [-0.0, 10.16, 8.64], [2.03, 8.13, 8.64], [-0.0, 4.07, 10.55], [-2.03, 2.03, 10.68], [-2.03, 2.03, 12.57], [2.03, 8.13, 12.57], [-4.06, 2.03, 12.57], [-2.03, 2.03, 14.47], [0.0, 8.13, 14.47], [-0.0, 8.13, 16.37], [-4.06, 2.03, 16.37], [2.03, 8.13, 16.37], [-0.0, 4.06, 18.27], [-2.03, 2.03, 18.28], [-2.03, 2.03, 20.18], [2.03, 8.13, 20.18], [-4.06, 2.03, 20.18], [-2.03, 2.04, 22.09], [0.04, 8.24, 22.12], [0.03, 8.12, 23.99], [0.05, 10.13, 24.25], [2.08, 8.17, 24.25], [-0.02, 4.49, 25.86], [-0.99, 9.15, 44.25], [-4.04, 8.14, 44.42], [-4.03, 8.14, 41.22], [-0.99, 9.15, 41.16], [-1.0, 9.15, 38.01], [-4.04, 8.13, 38.01], [-4.04, 8.13, 34.82], [-1.0, 9.15, 34.82], [-1.02, 9.15, 31.53], [-4.05, 8.13, 31.66], [-4.05, 8.13, 28.3], [-1.07, 9.34, 28.43], [-3.02, 5.09, 44.25], [-6.07, 4.07, 44.42], [-6.06, 4.08, 41.22], [-3.03, 5.09, 41.16], [-3.03, 5.08, 38.01], [-6.08, 4.07, 38.01], [-6.08, 4.07, 34.82], [-3.03, 5.08, 34.82], [-3.03, 5.1, 31.53], [-6.08, 4.07, 31.69], [-6.09, 4.07, 27.65], [-2.84, 5.15, 28.43], [3.07, 7.12, 44.25], [0.02, 6.1, 44.42], [0.03, 6.11, 41.22], [3.07, 7.12, 41.16], [3.07, 7.12, 38.01], [0.02, 6.1, 38.01], [0.02, 6.1, 34.82], [3.07, 7.12, 34.82], [3.06, 7.1, 31.53], [0.02, 6.1, 31.68], [0.01, 6.11, 27.66], [2.88, 7.05, 28.42], [1.04, 3.06, 44.25], [-2.01, 2.04, 44.42], [-2.0, 2.04, 41.22], [1.04, 3.06, 41.16], [1.04, 3.05, 38.01], [-2.01, 2.04, 38.01], [-2.01, 2.04, 34.82], [1.04, 3.05, 34.82], [1.05, 3.05, 31.53], [-2.02, 2.04, 31.7], [-2.02, 2.04, 28.59], [1.1, 2.87, 28.42]], "relaxed_positions_A": [[-4.08, 4.07, 6.78], [-4.07, 4.06, 8.65], [-4.07, 6.09, 8.64], [-2.04, 4.06, 8.64], [-0.0, 8.13, 10.55], [-2.03, 6.1, 10.68], [-2.03, 6.1, 12.57], [-2.03, 4.06, 12.57], [-4.06, 6.1, 12.57], [-2.03, 6.1, 14.47], [-4.06, 4.06, 14.47], [-4.06, 4.06, 16.37], [-4.06, 6.1, 16.37], [-2.03, 4.06, 16.37], [0.0, 8.13, 18.27], [-2.03, 6.1, 18.28], [-2.03, 6.1, 20.18], [-2.03, 4.06, 20.18], [-4.06, 6.1, 20.18], [-2.04, 6.11, 22.07], [-3.96, 4.04, 22.11], [-4.08, 4.05, 24.0], [-4.02, 6.09, 24.11], [-2.06, 4.03, 24.19], [0.04, 7.72, 25.85], [-4.08, 8.13, 6.78], [-4.07, 8.13, 8.65], [-4.07, 10.16, 8.64], [-2.04, 8.13, 8.64], [-4.07, 4.07, 10.55], [-2.03, 10.16, 10.68], [-2.03, 10.16, 12.57], [-2.03, 8.13, 12.57], [-4.06, 10.16, 12.57], [-2.03, 10.16, 14.47], [-4.06, 8.13, 14.47], [-4.06, 8.13, 16.37], [-4.06, 10.16, 16.37], [-2.03, 8.13, 16.37], [-4.06, 4.06, 18.27], [-2.03, 10.16, 18.28], [-2.03, 10.16, 20.18], [-2.03, 8.13, 20.18], [-4.06, 10.16, 20.18], [-2.04, 10.15, 22.07], [-4.06, 8.13, 22.16], [-4.06, 8.13, 24.05], [-4.1, 10.17, 24.11], [-2.02, 8.18, 24.1], [-4.47, 4.04, 25.85], [4.05, 8.13, 6.78], [4.06, 8.13, 8.65], [-0.0, 2.03, 8.64], [-6.1, 4.06, 8.64], [-4.07, 8.13, 10.55], [-6.1, 6.1, 10.68], [-6.1, 6.1, 12.57], [-6.1, 4.06, 12.57], [0.0, 2.03, 12.57], [-6.1, 6.1, 14.47], [-8.13, 4.06, 14.47], [0.0, 0.0, 16.37], [0.0, 2.03, 16.37], [-6.1, 4.06, 16.37], [-4.06, 8.13, 18.27], [-6.1, 6.1, 18.28], [-6.1, 6.1, 20.18], [-6.1, 4.06, 20.18], [0.0, 2.03, 20.18], [-6.09, 6.11, 22.07], [3.97, 8.16, 22.11], [-8.1, 4.09, 24.0], [-0.03, 2.07, 24.19], [-6.09, 4.07, 23.76], [-4.06, 8.13, 25.95], [-0.01, 4.07, 6.78], [-0.0, 4.06, 8.65], [-0.0, 6.09, 8.64], [2.03, 4.06, 8.64], [-0.0, 0.0, 10.55], [2.03, 6.1, 10.68], [2.03, 6.1, 12.57], [2.03, 4.06, 12.57], [0.0, 6.1, 12.57], [2.03, 6.1, 14.47], [0.0, 4.06, 14.47], [0.0, 4.06, 16.37], [0.0, 6.1, 16.37], [2.03, 4.06, 16.37], [4.06, 8.13, 18.27], [2.03, 6.1, 18.28], [2.03, 6.1, 20.18], [2.03, 4.06, 20.18], [0.0, 6.1, 20.18], [2.05, 6.09, 22.07], [-0.03, 3.97, 22.11], [-0.01, 4.09, 24.0], [0.0, 6.1, 23.76], [-6.1, 8.09, 24.1], [-7.71, 4.1, 25.85], [-0.01, 8.13, 6.78], [-0.0, 8.13, 8.65], [-0.0, 10.16, 8.64], [2.03, 8.13, 8.64], [-0.0, 4.07, 10.55], [-2.03, 2.03, 10.68], [-2.03, 2.03, 12.57], [2.03, 8.13, 12.57], [-4.06, 2.03, 12.57], [-2.03, 2.03, 14.47], [0.0, 8.13, 14.47], [0.0, 8.13, 16.37], [-4.06, 2.03, 16.37], [2.03, 8.13, 16.37], [0.0, 4.06, 18.27], [-2.03, 2.03, 18.28], [-2.03, 2.03, 20.18], [2.03, 8.13, 20.18], [-4.06, 2.03, 20.18], [-2.03, 2.03, 22.08], [0.03, 8.23, 22.11], [0.02, 8.11, 24.0], [0.04, 10.13, 24.19], [2.08, 8.17, 24.19], [-0.02, 4.48, 25.85], [-0.99, 9.15, 44.2], [-4.04, 8.14, 44.36], [-4.04, 8.14, 41.16], [-1.0, 9.15, 41.1], [-1.0, 9.15, 37.95], [-4.05, 8.13, 37.95], [-4.05, 8.13, 34.76], [-1.0, 9.15, 34.76], [-1.01, 9.15, 31.55], [-4.05, 8.13, 31.57], [-4.05, 8.13, 28.34], [-1.06, 9.32, 28.39], [-3.03, 5.09, 44.2], [-6.08, 4.07, 44.36], [-6.07, 4.08, 41.16], [-3.03, 5.09, 41.1], [-3.03, 5.09, 37.95], [-6.08, 4.07, 37.95], [-6.08, 4.07, 34.76], [-3.03, 5.09, 34.76], [-3.04, 5.1, 31.55], [-6.08, 4.07, 31.55], [-6.09, 4.07, 27.8], [-2.87, 5.15, 28.38], [3.07, 7.12, 44.2], [0.02, 6.1, 44.36], [0.03, 6.11, 41.16], [3.07, 7.12, 41.1], [3.07, 7.12, 37.95], [0.02, 6.1, 37.95], [0.02, 6.1, 34.76], [3.07, 7.12, 34.76], [3.07, 7.1, 31.55], [0.02, 6.1, 31.55], [0.01, 6.1, 27.8], [2.89, 7.06, 28.38], [1.04, 3.06, 44.2], [-2.01, 2.04, 44.36], [-2.0, 2.05, 41.16], [1.04, 3.06, 41.1], [1.03, 3.05, 37.95], [-2.02, 2.04, 37.95], [-2.02, 2.04, 34.76], [1.03, 3.05, 34.76], [1.05, 3.05, 31.55], [-2.02, 2.04, 31.64], [-2.02, 2.04, 28.59], [1.09, 2.88, 28.38]], "largest_force_eV_per_A": 0.027}, "notes_on_the_results": {"warnings": ["In r²SCAN's narrower gaps the two crystals' bands overlap, so charge that passes between them may make the offsets too small."]}, "run_times": ["structure search with the learned potential PET-MAD and D3 (173 atoms): 618 s on 16 vCPUs (AMD EPYC).", "r²SCAN+rVV10 potentials and edges of a bulk crystal in our DFT code, 2 runs (2 to 5 atoms): 5 to 7 s each on 16 vCPUs (AMD EPYC, Intel Xeon).", "HSE06 band edges of a bulk crystal in our DFT code, 2 runs (2 to 5 atoms): 5 to 6 s each on 16 vCPUs (AMD EPYC).", "r²SCAN+rVV10 relaxation of a slab in our DFT code, 3 runs (48 to 173 atoms): 25 to 558 s each on 16 vCPUs (AMD EPYC, Intel Xeon).", "r²SCAN+rVV10 single point of a slab in our DFT code (173 atoms): 369 s on 60 vCPUs (Intel Xeon).", "r²SCAN+rVV10 single point of a slab in our DFT code, 2 runs (48 to 125 atoms): 185 to 201 s each on 16 vCPUs (AMD EPYC, Intel Xeon)."]}